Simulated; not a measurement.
{"formula": "Cs5PTe", "space_group": "P4/mmm", "property": "Bader charges", "method": {"name": "r²SCAN+rVV10, with Bader's analysis of the density", "program": "our DFT code", "known_error": "In our tests on over 100 crystals, our DFT code's and VASP's mean charges of an element differed by 0.01 e in the median, and by about 0.3 e at most, in perchlorates, where our DFT code's match a calculation with all the electrons."}, "notes": ["Sites are numbered by element in the order of the structure's list, and are given only where an element's atoms differ by 0.05 e or more.", "A Bader charge is not an oxidation state: in a salt it's usually smaller, and in an alloy it also counts how the atoms share the space.", "Our own script averages the atoms' charges, and gives any maximum of the density on a bond between two like atoms of a non-metal or metalloid to those atoms.", "The values leave out spin–orbit coupling."], "caution": "The crystal's structure or ground state is in some doubt; see the notes after the results.", "structure": {"cell": {"a": 5.879, "c": 9.36}, "sites": [["Cs", "1a", 0, 0, 0], ["Cs", "4i", 0, 0.5, 0.2929], ["P", "1b", 0, 0, 0.5], ["Te", "1c", 0.5, 0.5, 0]], "relaxed_in": "r²SCAN+rVV10", "starting_structure": "a guess, made by putting other elements into another crystal's structure, and relaxing or resizing it with learned potentials"}, "values": {"mean_charges_e": {"Cs": 0.67, "P": -1.86, "Te": -1.47}, "charges_of_unlike_sites_e": {"Cs1": 0.72, "Cs2": 0.65}, "mean_basin_volumes_Å3": {"Cs": 40.6, "P": 49.9, "Te": 63.6}}, "ground_state": {"method": "r²SCAN+rVV10", "program": "our DFT code", "energy_above_hull_meV_per_atom": 0, "magnetic_order": "none"}, "notes_on_the_results": {"notes": ["The basins leave out 2% of the cell, where the density is under 0.001 electrons per bohr³.", "The remaining notes are on the crystal's structure and ground state.", "In r²SCAN+rVV10, a gap as narrow as this crystal's is often half the real one, or less."]}, "run_times": {"this_property": ["Our DFT code, r²SCAN+rVV10 single point with Bader charges (7 atoms, 128 k-points): 27 s on 4 vCPUs (Intel Xeon)."]}}